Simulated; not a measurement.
{"series": "Wet etching by F⁻, with 3 further water molecules: M(OH)₃–M′H₃", "what_changes": "the elements M and M′", "about": "These values are gathered from the members' own records, and the series may have further members that aren't given here. A pair of members is compared in the methods that have both. The methods disagree on it if two put it in opposite orders, each by more than any stated margin, and it's otherwise too close to tell if one is within that margin. Signs are counted likewise. A percentage is null where the mean size is within the margin. Agreement between methods doesn't show that they're right.", "quantities": [{"quantity": "the free-energy barrier at 25 °C, in kJ/mol, as the largest rise from the separate reactants, their complex or an intermediate", "methods_and_checks": ["Each cluster is a free molecule, whose name gives the bond that breaks after a dash, or as atoms 1 and 2 of its SMILES, and one step's rate isn't a film's etch rate. The functionals' values are def2-TZVPD single points by PySCF 2.15.1, in SMD water unless another continuum is named, on B3LYP-D4's structures, which a learned potential proposed, and with B3LYP-D4's vibrations. Any CCSD(T) is Psi4 1.11's DLPNO, with MP2's correction to the basis limit and ωB97M-V's solvation. The separate reactants are the cluster alone, and the etchant with its waters, each at 1 mol/L but for water, which is pure. Every method's barrier is along the path whose top is the lowest found by ωB97M-V, though it may start from a minimum beside that path, and every method's highest free energy is on that same path, which needn't be the lowest by the other methods. These calculations missed their check against measurements. ωB97M-V's barriers are 13 kJ/mol (17%) off on average for molecules in water, and order 49 of 53 clearly different pairs rightly, but its differences are about as far off as the measured ones are large. Against films' etch rates it's 27 kJ/mol (30%) off for Si, Ge and their compounds, and 44 (54%) too low for metals' oxides. It orders only 24 of 35 clear pairs of films rightly, and wrongly makes nitride faster than silica in dilute HF, and Ge slower than Si in H₂O₂."], "members": [{"member": "Si(OH)₃–SiH₃", "note": "Associative.", "ωB97M-V": 46.8, "PBE0-D3(BJ)": 51.3, "r²SCAN-D4": 46.4, "LC-ωPBE-D3(BJ)": 71.0, "CCSD(T)": 55.3, "ωB97M-V in C-PCM": 39.3}, {"member": "Si(OH)₃–GeH₃", "note": "Associative.", "ωB97M-V": 33.0, "PBE0-D3(BJ)": 41.1, "r²SCAN-D4": 30.6, "LC-ωPBE-D3(BJ)": 54.4, "ωB97M-V in C-PCM": 31.2}, {"member": "Ge(OH)₃–SiH₃", "note": "Associative.", "ωB97M-V": 140.9, "PBE0-D3(BJ)": 138.1, "r²SCAN-D4": 134.5, "LC-ωPBE-D3(BJ)": 160.1, "CCSD(T)": 152.6, "ωB97M-V in C-PCM": 125.6}, {"member": "Ge(OH)₃–GeH₃", "note": "Associative.", "ωB97M-V": 131.1, "PBE0-D3(BJ)": 124.5, "r²SCAN-D4": 116.5, "LC-ωPBE-D3(BJ)": 146.9, "ωB97M-V in C-PCM": 112.5}, {"member": "Si(OH)₃–SnH₃", "note": "Associative.", "ωB97M-V": 37.4, "PBE0-D3(BJ)": 39.8, "r²SCAN-D4": 35.7, "LC-ωPBE-D3(BJ)": 43.0, "ωB97M-V in C-PCM": 42.1}, {"member": "Ge(OH)₃–SnH₃", "note": "Associative.", "ωB97M-V": 108.1, "PBE0-D3(BJ)": 109.4, "r²SCAN-D4": 86.6, "LC-ωPBE-D3(BJ)": 120.0, "ωB97M-V in C-PCM": 78.6}], "agreement": {"margin": 4.0, "all methods": {"on_each_member's_sign": {"agree": 6, "disagree": 0}, "on_each_pair's_order": {"agree": 13, "disagree": 1, "too_close_to_tell": 1}}, "PBE0-D3(BJ) against ωB97M-V": {"on_each_member's_sign": {"agree": 6, "disagree": 0}, "on_each_pair's_order": {"agree": 14, "disagree": 0, "too_close_to_tell": 1}, "mean_difference": 1.15, "mean_absolute_difference_as_percent_of_the_mean_size": 5.2, "mean_absolute_difference_in_changes_between_members_as_percent_of_their_mean_size": 10.9}, "r²SCAN-D4 against ωB97M-V": {"on_each_member's_sign": {"agree": 6, "disagree": 0}, "on_each_pair's_order": {"agree": 15, "disagree": 0}, "mean_difference": -7.83, "mean_absolute_difference_as_percent_of_the_mean_size": 9.5, "mean_absolute_difference_in_changes_between_members_as_percent_of_their_mean_size": 16.8}, "LC-ωPBE-D3(BJ) against ωB97M-V": {"on_each_member's_sign": {"agree": 6, "disagree": 0}, "on_each_pair's_order": {"agree": 14, "disagree": 1}, "mean_difference": 16.4, "mean_absolute_difference_as_percent_of_the_mean_size": 19.7, "mean_absolute_difference_in_changes_between_members_as_percent_of_their_mean_size": 14.2}, "ωB97M-V in C-PCM against ωB97M-V": {"on_each_member's_sign": {"agree": 6, "disagree": 0}, "on_each_pair's_order": {"agree": 14, "disagree": 0, "too_close_to_tell": 1}, "mean_difference": -11.3, "mean_absolute_difference_as_percent_of_the_mean_size": 15.6, "mean_absolute_difference_in_changes_between_members_as_percent_of_their_mean_size": 26.0}, "CCSD(T) against ωB97M-V": {"on_each_member's_sign": {"agree": 2, "disagree": 0}, "on_each_pair's_order": {"agree": 1, "disagree": 0}, "mean_difference": 10.1, "mean_absolute_difference_as_percent_of_the_mean_size": 10.8, "mean_absolute_difference_in_changes_between_members_as_percent_of_their_mean_size": 3.4}}}, {"quantity": "the path's highest free energy above the separate reactants at 25 °C, in kJ/mol", "methods_and_checks": ["Each cluster is a free molecule, whose name gives the bond that breaks after a dash, or as atoms 1 and 2 of its SMILES, and one step's rate isn't a film's etch rate. The functionals' values are def2-TZVPD single points by PySCF 2.15.1, in SMD water unless another continuum is named, on B3LYP-D4's structures, which a learned potential proposed, and with B3LYP-D4's vibrations. Any CCSD(T) is Psi4 1.11's DLPNO, with MP2's correction to the basis limit and ωB97M-V's solvation. The separate reactants are the cluster alone, and the etchant with its waters, each at 1 mol/L but for water, which is pure. Every method's barrier is along the path whose top is the lowest found by ωB97M-V, though it may start from a minimum beside that path, and every method's highest free energy is on that same path, which needn't be the lowest by the other methods. These calculations missed their check against measurements. ωB97M-V's barriers are 13 kJ/mol (17%) off on average for molecules in water, and order 49 of 53 clearly different pairs rightly, but its differences are about as far off as the measured ones are large. Against films' etch rates it's 27 kJ/mol (30%) off for Si, Ge and their compounds, and 44 (54%) too low for metals' oxides. It orders only 24 of 35 clear pairs of films rightly, and wrongly makes nitride faster than silica in dilute HF, and Ge slower than Si in H₂O₂."], "members": [{"member": "Si(OH)₃–SiH₃", "ωB97M-V": 46.8, "PBE0-D3(BJ)": 51.3, "r²SCAN-D4": 46.4, "LC-ωPBE-D3(BJ)": 71.0, "CCSD(T)": 55.3, "ωB97M-V in C-PCM": 39.3}, {"member": "Si(OH)₃–GeH₃", "ωB97M-V": 33.0, "PBE0-D3(BJ)": 41.1, "r²SCAN-D4": 30.6, "LC-ωPBE-D3(BJ)": 54.4, "ωB97M-V in C-PCM": 31.2}, {"member": "Ge(OH)₃–SiH₃", "ωB97M-V": 140.9, "PBE0-D3(BJ)": 138.1, "r²SCAN-D4": 134.5, "LC-ωPBE-D3(BJ)": 160.1, "CCSD(T)": 152.6, "ωB97M-V in C-PCM": 125.6}, {"member": "Ge(OH)₃–GeH₃", "ωB97M-V": 131.1, "PBE0-D3(BJ)": 124.5, "r²SCAN-D4": 116.5, "LC-ωPBE-D3(BJ)": 146.9, "ωB97M-V in C-PCM": 112.5}, {"member": "Si(OH)₃–SnH₃", "ωB97M-V": 31.1, "PBE0-D3(BJ)": 39.8, "r²SCAN-D4": 29.7, "LC-ωPBE-D3(BJ)": 43.0, "ωB97M-V in C-PCM": 27.6}, {"member": "Ge(OH)₃–SnH₃", "ωB97M-V": 108.1, "PBE0-D3(BJ)": 109.4, "r²SCAN-D4": 86.6, "LC-ωPBE-D3(BJ)": 120.0, "ωB97M-V in C-PCM": 78.6}], "agreement": {"margin": 4.0, "all methods": {"on_each_member's_sign": {"agree": 6, "disagree": 0}, "on_each_pair's_order": {"agree": 14, "disagree": 0, "too_close_to_tell": 1}}, "PBE0-D3(BJ) against ωB97M-V": {"on_each_member's_sign": {"agree": 6, "disagree": 0}, "on_each_pair's_order": {"agree": 14, "disagree": 0, "too_close_to_tell": 1}, "mean_difference": 2.2, "mean_absolute_difference_as_percent_of_the_mean_size": 6.5, "mean_absolute_difference_in_changes_between_members_as_percent_of_their_mean_size": 12.4}, "r²SCAN-D4 against ωB97M-V": {"on_each_member's_sign": {"agree": 6, "disagree": 0}, "on_each_pair's_order": {"agree": 14, "disagree": 0, "too_close_to_tell": 1}, "mean_difference": -7.78, "mean_absolute_difference_as_percent_of_the_mean_size": 9.5, "mean_absolute_difference_in_changes_between_members_as_percent_of_their_mean_size": 16.5}, "LC-ωPBE-D3(BJ) against ωB97M-V": {"on_each_member's_sign": {"agree": 6, "disagree": 0}, "on_each_pair's_order": {"agree": 14, "disagree": 0, "too_close_to_tell": 1}, "mean_difference": 17.4, "mean_absolute_difference_as_percent_of_the_mean_size": 21.3, "mean_absolute_difference_in_changes_between_members_as_percent_of_their_mean_size": 10.3}, "ωB97M-V in C-PCM against ωB97M-V": {"on_each_member's_sign": {"agree": 6, "disagree": 0}, "on_each_pair's_order": {"agree": 14, "disagree": 0, "too_close_to_tell": 1}, "mean_difference": -12.7, "mean_absolute_difference_as_percent_of_the_mean_size": 15.5, "mean_absolute_difference_in_changes_between_members_as_percent_of_their_mean_size": 21.2}, "CCSD(T) against ωB97M-V": {"on_each_member's_sign": {"agree": 2, "disagree": 0}, "on_each_pair's_order": {"agree": 1, "disagree": 0}, "mean_difference": 10.1, "mean_absolute_difference_as_percent_of_the_mean_size": 10.8, "mean_absolute_difference_in_changes_between_members_as_percent_of_their_mean_size": 3.4}}}]}